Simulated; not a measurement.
{"property": "nucleation of a metal on a surface: a small cluster, flat against heaped", "metal": "Cu", "atoms": 2, "substrate": "4H-SiC(0001), with one H on each top Si atom", "series": ["Cu clusters on 4H-SiC(0001), with one H on each top Si atom, by the number of atoms", "Clusters of 2 atoms on 4H-SiC(0001), with one H on each top Si atom, by the metal", "Clusters of 2 Cu atoms, by the substrate"], "slab": "The slab was cut from the bulk crystal, with 4 bilayers and an H-capped back. The lowest bilayer and its H are held. Its cell has 120 atoms. It ends on a hexagonally stacked bilayer, which is one of this polytype's two sorts of terrace.", "method": "Plane-wave PAW DFT, with a dipole correction, a 2×2 k-mesh and 0.03 eV of Gaussian smearing, from which the energies are extrapolated to none. r²SCAN+rVV10 (cutoff 510 eV) chose the structures. PBEsol (510 eV) and rev-vdW-DF2 (510 eV) relaxed those again wherever they give a value, with no wider search. All are on r²SCAN+rVV10's lattice. HSE06+D3(BJ) (510 eV) gives single points on r²SCAN+rVV10's structures. In the DFT code each final energy had a search for lower electronic states with collinear spins, which doesn't try every magnetic order. There is no spin–orbit, zero-point or thermal term, and no vibrations were calculated. The free atom is in each method's lowest state, which needn't be the real atom's.", "search": "The learned potentials PET-MAD-S v1.6.0 and PET-OMat-S v1.0.0 (with D3) and a third one relaxed 366 random, grown and altered starts, and any that split or came within 4.3 Å of its periodic image was dropped. r²SCAN+rVV10 at 450 eV on a 1×1 k-mesh shifted off Γ began to relax 14 of their low structures, and went on with 8, of which 5 had the full settings. A potential also chose some of the relaxations' steps, but every structure here ends on DFT's own forces (at most 0.06 eV/Å, or 0.08 in the other relaxed methods). In PBEsol the lone adatom is a lower one, at another site or spin than the one that is printed, from a separate search for its diffusion in the same cell. The clusters had no such search, so that is left out of the agreement on the binding's sign.", "definitions": "A cluster is heaped if an atom sits on top of others, or stands over 1.2 Å above one and clearly further from the slab, so an upright one counts. Any other is called flat, and can be tilted, puckered or even three-dimensional. Either may be a saddle. One under which a bond of the slab has parted counts apart, as reacted. Reactions, alloying and defects weren't searched for. But for their difference, the energies are of the lower of flat and heaped, and a positive binding is a gain.", "known_errors": "This method missed our own marks against measurements. In r²SCAN+rVV10, dimers' binding on metals had a median error of 47% (0.09 eV; always guessing the measured median gives 34%), too strong in 6 of 14, with the right sign in 10 of 11 changes over 0.1 eV. Lone atoms' binding, nearly all on metals, had a median error of 26% (0.53 eV; always guessing the measured median gives 15%), too strong in 21 of 26, with the right sign in 48 of 62 changes over 0.1 eV. Whether the flat cluster of six is the lower gave the observed wetting in 50 of 59 pairs, and wrongly said 'wets' in 9 and 'does not wet' in 0, while guessing that metals alone are wetted gets 50. No nitride, silica or passivated face was among these. A search of twice the effort from another seed, on 25 random pairs of this sort, ended over 0.1 eV lower for 8 of 129 structures and as much higher for 1 (by at most 1.2 eV, or 11% of that one's binding against free atoms). It found 6 forms that the first hadn't, and missed 3. With a denser mesh (and a metal one layer thicker) or a wider sheet, the binding per atom of 12 clusters of four against free atoms moved by at most 0.09 eV (2%). Heaped less flat moved by at most 0.11 eV (10% of its mean size), but for one case whose new search missed the lowest heap, by 2.0 eV.", "doubts": ["Some of these results are doubtful; see the notes after them."], "energies_eV": {"binding per atom, against lone adatoms": {"PBEsol": 0.58, "rev-vdW-DF2": 0.98}, "binding of the last atom, against a lone adatom": {"PBEsol": 1.16, "rev-vdW-DF2": 1.96, "HSE06+D3(BJ)": 1.85}, "energy per atom over the bulk metal": {"r²SCAN+rVV10": 2.49, "PBEsol": 2.31, "rev-vdW-DF2": 2.11}, "binding per atom, against free atoms": {"r²SCAN+rVV10": 1.65, "PBEsol": 1.77, "rev-vdW-DF2": 1.48, "HSE06+D3(BJ)": 1.38}}, "agreement_on_the_sign": {"binding per atom, against lone adatoms": "all 3 methods agree"}, "forms_not_found": {"flat": "Of the flat structures that r²SCAN+rVV10 followed, 3 became heaped."}, "reacted_over_the_lowest_intact_in_r²SCAN+rVV10_eV": -1.25, "structures_in_r²SCAN+rVV10": {"surface_cell_ang": [[10.65, 0.0], [-5.33, 9.22]], "heaped": {"shape": "a line", "raised_atoms": 1, "distances_between_neighbours_ang": [2.22], "each_atom's_nearest_in_the_slab_ang": ["H 3.39", "H 1.78, H 1.81, H 1.82"], "heights_over_the_clean_slab's_highest_atom_but_H_ang": [4.51, 2.29], "largest_move_of_a_slab_atom_but_H_ang": 0.03, "bader_charge_e": 0.01, "atoms'_Hirshfeld_moments_muB": [0.0, 0.0], "moment_of_the_cell_muB": 0.0, "highest_filled_and_lowest_empty_level_on_the_mesh_from_the_vacuum_eV": [-4.67, -3.95], "binding_within_the_cluster_lifted_off_and_frozen_eV": 2.25, "binding_of_that_frozen_cluster_to_the_slab_eV": 1.04, "distance_to_its_periodic_image_ang": 10.7, "atoms_from_its_middle_ang": ["Cu -0.03 -0.01 1.11", "Cu 0.03 0.01 -1.11"], "nearest_slab_atoms_ang": ["H 1.64 0.00 -1.88", "H -0.81 1.41 -1.88", "H -0.81 -1.41 -1.88", "Si 1.75 0.00 -3.42", "Si -0.88 1.51 -3.41", "Si -0.88 -1.52 -3.41"]}, "reacted": {"shape": "a line", "distances_between_neighbours_ang": [2.26], "each_atom's_nearest_in_the_slab_ang": ["H 1.53, H 1.61, Si 2.55", "H 1.68, Si 2.22"], "heights_over_the_clean_slab's_highest_atom_but_H_ang": [2.4, 2.33], "slab_bonds_parted": {"H–Si": 1}, "largest_move_of_a_slab_atom_but_H_ang": 0.12, "bader_charge_e": 0.44, "atoms'_Hirshfeld_moments_muB": [0.0, 0.0], "moment_of_the_cell_muB": 0.0, "highest_filled_and_lowest_empty_level_on_the_mesh_from_the_vacuum_eV": [-5.23, -3.14], "distance_to_its_periodic_image_ang": 8.7, "atoms_from_its_middle_ang": ["Cu 0.03 1.13 0.03", "Cu -0.03 -1.13 -0.03"], "nearest_slab_atoms_ang": ["H -0.11 2.35 -0.87", "H 0.06 0.02 1.19", "Si -0.10 -1.30 -2.24", "Si -0.10 1.82 -2.41", "H 2.55 0.28 -0.87", "H -2.77 0.29 -0.86", "H 2.56 -2.78 -0.87", "C -0.99 0.28 -2.95", "H -2.75 -2.81 -0.87", "H -0.12 -4.33 -0.87"]}}, "states_in_HSE06+D3(BJ)": {"heaped": {"moment_of_the_cell_muB": 0.0, "highest_filled_and_lowest_empty_level_on_the_mesh_from_the_vacuum_eV": [-5.03, -3.83]}, "clean slab": {"band_edges_from_the_vacuum_on_a_3x3_mesh_through_Gamma_eV": [-6.5, -3.08]}}, "lone_adatom": {"binding_against_the_free_atom_eV": {"PBEsol": 1.19, "rev-vdW-DF2": 0.5}, "in_r²SCAN+rVV10": {"each_atom's_nearest_in_the_slab_ang": ["H 1.85, H 1.85, H 1.85"], "heights_over_the_clean_slab's_highest_atom_but_H_ang": [2.26], "largest_move_of_a_slab_atom_but_H_ang": 0.01, "bader_charge_e": 0.08, "atoms'_Hirshfeld_moments_muB": [0.6], "moment_of_the_cell_muB": 1.0, "highest_filled_and_lowest_empty_level_on_the_mesh_from_the_vacuum_eV": [-3.99, -3.72]}}, "free_atom's_unpaired_electrons": {"r²SCAN+rVV10": 1.0, "PBEsol": 1.0, "rev-vdW-DF2": 1.0, "HSE06+D3(BJ)": 1.0}, "bulk_metal_cohesive_energy_eV": {"r²SCAN+rVV10": 4.14, "PBEsol": 4.08, "rev-vdW-DF2": 3.6}, "clean_slab_in_r²SCAN+rVV10": {"band_edges_from_the_vacuum_on_a_3x3_mesh_through_Gamma_eV": [-6.13, -3.29]}, "notes_on_the_results": {"doubts": ["With 2 Cu a reacted structure lies lower in r²SCAN+rVV10, so the intact ones that the energies use are only metastable."]}, "run_times": ["relaxations with a learned potential, and not DFT, 5 runs (121 to 122 atoms): 1 to 9 s each on one shared H100.", "search for a cluster's structures on the learned potential PET-MAD-S v1.6.0, 2 runs (121 to 122 atoms): 303 to 989 s each on 8 vCPUs (AMD EPYC).", "search for a cluster's structures on the learned potential PET-OMat-S v1.0.0, 2 runs (121 to 122 atoms): 316 to 625 s each on 8 vCPUs (AMD EPYC).", "r²SCAN+rVV10 points of a first look at a cluster (first steps chosen on PET-MAD-S v1.6.0, corrected to them), in the DFT code, 6 runs (121 to 122 atoms): 80 to 396 s each on 8 vCPUs (AMD EPYC, Intel Xeon).", "r²SCAN+rVV10 points of a first look at a cluster (first steps chosen on PET-OMat-S v1.0.0, corrected to them), in the DFT code, 7 runs (121 to 122 atoms): 84 to 184 s each on 8 vCPUs (AMD EPYC, Intel Xeon).", "r²SCAN+rVV10 points of a first look at a cluster, in the DFT code, 9 runs (121 to 122 atoms): 63 to 190 s each on 8 vCPUs (AMD EPYC, Intel Xeon).", "r²SCAN+rVV10 points that relax a cluster (first steps chosen on PET-OMat-S v1.0.0, corrected to them), in the DFT code, 5 runs (121 to 122 atoms): 57 to 325 s each on 8 vCPUs (AMD EPYC, Intel Xeon).", "r²SCAN+rVV10 points that relax a cluster (first steps chosen on PET-MAD-S v1.6.0, corrected to them), in the DFT code, 4 runs (121 to 122 atoms): 88 to 306 s each on 8 vCPUs (AMD EPYC, Intel Xeon).", "r²SCAN+rVV10 points that relax a cluster, in the DFT code, 3 runs (121 to 122 atoms): 106 to 209 s each on 8 vCPUs (Intel Xeon).", "r²SCAN+rVV10 points that relax a cluster, with the search for lower states (first steps chosen on PET-MAD-S v1.6.0, corrected to them), in the DFT code, 3 runs (121 to 122 atoms): 184 to 586 s each on 16 vCPUs (AMD EPYC, Intel Xeon).", "r²SCAN+rVV10 points that relax a cluster, with the search for lower states (first steps chosen on PET-OMat-S v1.0.0, corrected to them), in the DFT code, 3 runs (121 to 122 atoms): 235 to 957 s each on 16 vCPUs (AMD EPYC, Intel Xeon).", "r²SCAN+rVV10 points that relax a cluster, with the search for lower states, in the DFT code (122 atoms): 583 s on 16 vCPUs (Intel Xeon).", "PBEsol points that relax a cluster, with the search for lower states (first steps chosen on PET-MAD-S v1.6.0, corrected to them), in the DFT code, 2 runs (121 to 122 atoms): 249 to 548 s each on 16 vCPUs (Intel Xeon).", "rev-vdW-DF2 points that relax a cluster, with the search for lower states (first steps chosen on PET-MAD-S v1.6.0, corrected to them), in the DFT code, 2 runs (121 to 122 atoms): 198 to 322 s each on 16 vCPUs (AMD EPYC, Intel Xeon).", "HSE06+D3(BJ) single point of a cluster on its slab, with the search for lower states, in the DFT code, 2 runs (121 to 122 atoms): 38 to 39 s each on one H200.", "r²SCAN+rVV10 single points of a cluster lifted off its slab, with the search for lower states, in the DFT code (2 atoms): 27 s on 8 vCPUs (AMD EPYC).", "r²SCAN+rVV10 relaxation of a clean slab (120 atoms): 79 s on 16 vCPUs (AMD EPYC).", "test of whether clusters break a slab's bonds, on the learned potential PET-MAD-S v1.6.0 (124 atoms): 139 s on 4 vCPUs (Intel Xeon).", "test of whether clusters break a slab's bonds, on the learned potential PET-OMat-S v1.0.0 (124 atoms): 167 s on 4 vCPUs (Intel Xeon).", "drawing of a cluster's random starts, 14 runs (121 to 126 atoms): 2 to 5 s each on 4 vCPUs (AMD EPYC).", "PBEsol relaxation of a clean slab, 2 runs (120 atoms): 12 to 90 s each on 16 vCPUs (AMD EPYC).", "rev-vdW-DF2 relaxation of a clean slab, 2 runs (120 atoms): 23 to 136 s each on 16 vCPUs (AMD EPYC).", "r²SCAN+rVV10 single point of a clean slab, with the search for lower states, in the DFT code (120 atoms): 78 s on 16 vCPUs (AMD EPYC).", "r²SCAN+rVV10 states of a free atom in the DFT code (1 atoms): 30 s on 8 vCPUs (AMD EPYC).", "r²SCAN+rVV10 relaxation of a bulk metal in the DFT code (1 atoms): 10 s on 8 vCPUs (AMD EPYC).", "r²SCAN+rVV10 single point of a clean slab, for its band edges, in the DFT code (120 atoms): 10 s on one H200.", "PBEsol single point of a clean slab, with the search for lower states, in the DFT code (120 atoms): 57 s on 16 vCPUs (AMD EPYC).", "PBEsol states of a free atom in the DFT code (1 atoms): 11 s on 8 vCPUs (AMD EPYC).", "PBEsol relaxation of a bulk metal in the DFT code (1 atoms): 8 s on 8 vCPUs (AMD EPYC).", "rev-vdW-DF2 single point of a clean slab, with the search for lower states, in the DFT code (120 atoms): 67 s on 16 vCPUs (AMD EPYC).", "rev-vdW-DF2 states of a free atom in the DFT code (1 atoms): 20 s on 8 vCPUs (AMD EPYC).", "rev-vdW-DF2 relaxation of a bulk metal in the DFT code (1 atoms): 8 s on 8 vCPUs (AMD EPYC).", "HSE06+D3(BJ) single point of a clean slab, with the search for lower states, in the DFT code (120 atoms): 38 s on one H200.", "HSE06+D3(BJ) states of a free atom in the DFT code (1 atoms): 29 s on 8 vCPUs (AMD EPYC).", "HSE06+D3(BJ) single point of a clean slab, for its band edges, in the DFT code (120 atoms): 13 s on one H200."]}